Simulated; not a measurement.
{"series": "Ordered monolayers: R = pentafluorophenyl; 4H-SiC(0001), with one OH on each top Si atom; 3.05 molecules per nm²", "what_changes": "the head", "about": "These values are gathered from the members' own records, and the series may have further members that aren't given here. A pair of members is compared in the methods that have both. The methods disagree on it if two put it in opposite orders, each by more than any stated margin, and it's otherwise too close to tell if one is within that margin. Signs are counted likewise. A percentage is null where the mean size is within the margin. Agreement between methods doesn't show that they're right.", "quantities": [{"quantity": "the energy of the equation, per molecule, in eV", "methods_and_checks": ["Plane-wave PAW DFT in VASP 6.6.1, at 0 K with no vibrations. rev-vdW-DF2 relaxed the structures, and r²SCAN+rVV10, optB88-vdW and BEEF-vdW are single points on those. These calculations missed our marks against measured monolayers, as their changes of work function are off by 69 to 87%, mostly too negative, and their energies are unchecked. A second, harder search of 55 random layers found a packing over 0.1 eV lower for 3 of them, by up to 0.3 eV (16%). It moved their changes of work function, which depend strongly on the packing, by about 0.14 eV (12%) on average, and by up to 1.6 eV."], "members": [{"member": "O–H* + R–Si(OH)₃ → O–Si(OH)₂R* + H₂O", "rev-vdW-DF2": -0.64, "r²SCAN+rVV10": -0.75, "optB88-vdW": -0.95, "BEEF-vdW": -0.22}, {"member": "O–H* + R–SiMe₂(NMe₂) → O–SiMe₂R* + HNMe₂", "note": "This layer is overcrowded: in rev-vdW-DF2 that of 2.04 per nm², at -0.14 eV a molecule, is lower even per area.", "rev-vdW-DF2": 0.43, "r²SCAN+rVV10": 0.26, "optB88-vdW": 0.11, "BEEF-vdW": 0.88}], "agreement": {"margin": 0.1, "all methods": {"on_each_member's_sign": {"agree": 2, "disagree": 0}, "on_each_pair's_order": {"agree": 1, "disagree": 0}}, "r²SCAN+rVV10 against rev-vdW-DF2": {"on_each_member's_sign": {"agree": 2, "disagree": 0}, "on_each_pair's_order": {"agree": 1, "disagree": 0}, "mean_difference": -0.14, "mean_absolute_difference_as_percent_of_the_mean_size": 26.2, "mean_absolute_difference_in_changes_between_members_as_percent_of_their_mean_size": 5.6}, "optB88-vdW against rev-vdW-DF2": {"on_each_member's_sign": {"agree": 2, "disagree": 0}, "on_each_pair's_order": {"agree": 1, "disagree": 0}, "mean_difference": -0.315, "mean_absolute_difference_as_percent_of_the_mean_size": 58.9, "mean_absolute_difference_in_changes_between_members_as_percent_of_their_mean_size": 0.9}, "BEEF-vdW against rev-vdW-DF2": {"on_each_member's_sign": {"agree": 2, "disagree": 0}, "on_each_pair's_order": {"agree": 1, "disagree": 0}, "mean_difference": 0.435, "mean_absolute_difference_as_percent_of_the_mean_size": 81.3, "mean_absolute_difference_in_changes_between_members_as_percent_of_their_mean_size": 2.8}}}, {"quantity": "the change of work function, in eV", "methods_and_checks": ["Plane-wave PAW DFT in VASP 6.6.1, at 0 K with no vibrations. rev-vdW-DF2 relaxed the structures, and r²SCAN+rVV10, optB88-vdW and BEEF-vdW are single points on those. These calculations missed our marks against measured monolayers, as their changes of work function are off by 69 to 87%, mostly too negative, and their energies are unchecked. A second, harder search of 55 random layers found a packing over 0.1 eV lower for 3 of them, by up to 0.3 eV (16%). It moved their changes of work function, which depend strongly on the packing, by about 0.14 eV (12%) on average, and by up to 1.6 eV."], "members": [{"member": "O–H* + R–Si(OH)₃ → O–Si(OH)₂R* + H₂O", "rev-vdW-DF2": 0.58, "r²SCAN+rVV10": 0.59, "optB88-vdW": 0.59, "BEEF-vdW": 0.61}, {"member": "O–H* + R–SiMe₂(NMe₂) → O–SiMe₂R* + HNMe₂", "note": "This layer is overcrowded: in rev-vdW-DF2 that of 2.04 per nm², at -0.14 eV a molecule, is lower even per area.", "rev-vdW-DF2": 1.01, "r²SCAN+rVV10": 1.02, "optB88-vdW": 1.03, "BEEF-vdW": 1.07}], "agreement": {"margin": 0.3, "all methods": {"on_each_member's_sign": {"agree": 2, "disagree": 0}, "on_each_pair's_order": {"agree": 1, "disagree": 0}}, "r²SCAN+rVV10 against rev-vdW-DF2": {"on_each_member's_sign": {"agree": 2, "disagree": 0}, "on_each_pair's_order": {"agree": 1, "disagree": 0}, "mean_difference": 0.01, "mean_absolute_difference_as_percent_of_the_mean_size": 1.3, "mean_absolute_difference_in_changes_between_members_as_percent_of_their_mean_size": 0.0}, "optB88-vdW against rev-vdW-DF2": {"on_each_member's_sign": {"agree": 2, "disagree": 0}, "on_each_pair's_order": {"agree": 1, "disagree": 0}, "mean_difference": 0.015, "mean_absolute_difference_as_percent_of_the_mean_size": 1.9, "mean_absolute_difference_in_changes_between_members_as_percent_of_their_mean_size": 2.3}, "BEEF-vdW against rev-vdW-DF2": {"on_each_member's_sign": {"agree": 2, "disagree": 0}, "on_each_pair's_order": {"agree": 1, "disagree": 0}, "mean_difference": 0.045, "mean_absolute_difference_as_percent_of_the_mean_size": 5.7, "mean_absolute_difference_in_changes_between_members_as_percent_of_their_mean_size": 7.0}}}]}